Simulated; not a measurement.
{"formula": "Nb5Mn4P4", "space_group": "I4/m", "property": "magnetic ground state among collinear orders", "method": {"name": "r²SCAN", "program": "dft", "known_error": "On metals of V to Ni other than oxides and halides in our tests, it told rightly whether a magnet has a net moment or is an antiferromagnet in 82 of 96, made strong magnets' net moments 14% too large on average, and gave moments to 13 of 22 that have no magnetic order. Its competing phases and elements may have used any of our builds. Put on one zero, their energies agreed within 0.13 meV per atom in nine of ten, but about one magnetic run in fifty ended in another state."}, "notes": ["The moments are spins alone, and a site's is that within a sphere whose radius is about 0.4 of its atom's shortest bond.", "A label such as Nb2 counts that element's sites, in the structure's order.", "Plain r²SCAN's moments in the antiferromagnetic metals that we tested were about right where the measured ones are large, but 1 to 2 μB too high where those are about 2 μB or less. Plain r²SCAN also gives moments, small or large, to many metals that have no magnetic order."], "caution": "Some of these results are doubtful; see the notes after them.", "values": {"magnetic_order": "antiferromagnetic", "kind_of_order_is_decided_in_this_method": true, "net_moment_μB_per_formula_unit": 0.0, "site_moments_μB": {"Nb2": [0.1, -0.1, 0.05, -0.05], "Mn": [2.4, -2.4, 2.04, -2.04], "P": [0.03, -0.03, 0.0]}, "list_of_orders": [{"order": "the ground state's order (spins opposed in half of the Mn–Mn pairs at 2.55 Å, none at 3.52 Å and half at 4.88 Å)", "energy_meV_per_magnetic_atom": -89}, {"order": "spins opposed in half of the Mn–Mn pairs at 2.55 Å, none at 3.52 Å and all at 4.88 Å", "energy_meV_per_magnetic_atom": -76}, {"order": "spins opposed in half of the Mn–Mn pairs at 2.55 Å, none at 3.52 Å and none at 4.88 Å", "energy_meV_per_magnetic_atom": -74}, {"order": "spins opposed in half of the Mn–Mn pairs at 2.55 Å, all at 3.52 Å and half at 4.88 Å", "energy_meV_per_magnetic_atom": -40}, {"order": "parallel spins", "energy_meV_per_magnetic_atom": 0}, {"order": "spins opposed in all of the Mn–Mn pairs at 2.55 Å, none at 3.52 Å and none at 4.88 Å", "energy_meV_per_magnetic_atom": 23}]}, "structure": {"cell": {"a": 10.09, "c": 3.522}, "sites": [["Nb", "2a", 0, 0, 0], ["Nb", "8h", 0.301, 0.3722, 0], ["Mn", "8h", 0.102, 0.5799, 0], ["P", "8h", 0.0588, 0.2523, 0]], "relaxed_in": "r²SCAN", "starting_structure": "a guess, made by putting other elements into another crystal's structure, and relaxing or resizing it with learned potentials"}, "ground_state": {"method": "r²SCAN", "program": "dft", "energy_above_hull_meV_per_atom": 8}, "notes_on_the_results": {"notes": ["By their coarse meshes of k-points, the list's energies can be several meV off.", "Spins are opposed in half of the Mn–Mn pairs at 2.55 Å and in all at 2.61 Å.", "This is the lowest state found from 24 collinear starts. The list's distances and energies, per Mn, are from rougher runs with fewer k-points, on one structure close to the final one. With the two compared states relaxed and with the full k-points, this state lies 41 meV per Mn below parallel spins. The list leaves out further states, from +29 up.", "In its magnetic order, a distortion strains the crystal by up to 0.5% and shifts atoms by up to 0.03 Å, which is averaged out in the structure that is given."]}}